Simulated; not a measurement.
{"formula": "Ra2AlH7", "space_group": "C2/c", "property": "orbital make-up of the electronic states", "method": {"name": "r²SCAN, with Löwdin's projections of the states", "program": "our DFT code", "known_error": "In our tests on 61 crystals, our DFT code and VASP agreed within 0.05 eV on a centre and 1 point on a share nine times in ten, but another choice of orbitals often changes a share by 10 to 60% of itself, and typically moves a centre by 0.1 eV, or by 0.3 for an early metal's d and 0.7 for a metal's p."}, "notes": ["Our DFT code projects the states on free atoms' orbitals, made orthogonal by Löwdin's method, and our own script averages over energy, so counts and shares are approximate.", "A shell's centre is the mean energy of the middle 80% of its filled states, over all its element's atoms, and its marks are the means around their 10% and 90% points. Its count includes its share of the bonds, so a formally empty shell has one too.", "Energies are from the valence-band top, and states are counted down to −12 eV, or −17 for Al 3p. A shell may have gaps between its marks, so its centre is a mean and needn't be a level. Weight in a distant band can pull a mark far out, and the centre too.", "The shares of the highest filled and the lowest empty state are means over any states that are degenerate with them. Those within 0.3 eV can differ, since a flatter band nearby can outweigh that state.", "The rest of the states lies in shells that aren't named, such as most elements' outer s, or in no orbital, as between the atoms. Most metals' empty p shells aren't projected on, so their neighbours' counts and shares take in part of that weight.", "The empty d shell of Ra is projected on for the shares, and not for the counts.", "The d shell of Ra is wide enough to take in part of the neighbours' states, so its weight in the filled states can be too high.", "The values leave out spin–orbit coupling.", "The remaining notes are on the crystal's structure and ground state.", "Nearly all the compounds of Ra from which the hull is built are copies of like elements' compounds, so a missing competing phase is likelier than usual.", "The gap in r²SCAN is typically 20 to 30% too narrow, by our tests."], "values": {"filled_shells": {"Al 3p": {"electrons_per_atom": 2.2, "centre_eV": -2.54, "lower_mark_eV": -5.9, "upper_mark_eV": -2.1}, "H 1s": {"electrons_per_atom": 1.4, "centre_eV": -1.7, "lower_mark_eV": -5.5, "upper_mark_eV": -0.3}}, "shares_within_0.3_eV_of_the_valence_band_top_percent": {"H 1s": 86, "Ra 6d": 10, "Al 3p": 1, "the rest": 4}, "shares_within_0.3_eV_of_the_conduction_band_bottom_percent": {"Ra 6d": 67, "H 1s": 4, "Al 3p": 4, "the rest": 25}, "shares_of_the_highest_filled_state_percent": {"H 1s": 92, "Ra 6d": 4, "the rest": 4}, "shares_of_the_lowest_empty_state_percent": {"Ra 6d": 67, "Al 3p": 4, "H 1s": 4, "the rest": 25}}, "structure": {"cell": {"a": 14.609, "b": 10.502, "c": 8.81, "beta": 114.7}, "sites": [["Ra", "8f", 0.0937, 0.1633, 0.0187], ["Ra", "8f", 0.1448, 0.4247, 0.4779], ["Al", "8f", 0.1763, 0.1438, 0.7025], ["H", "8f", 0.0566, 0.3961, 0.125], ["H", "8f", 0.085, 0.0456, 0.7199], ["H", "8f", 0.1045, 0.1478, 0.4855], ["H", "8f", 0.1044, 0.2759, 0.7212], ["H", "8f", 0.2364, 0.2565, 0.324], ["H", "8f", 0.2408, 0.0079, 0.6882], ["H", "8f", 0.2472, 0.1451, 0.9171]], "relaxed_in": "r²SCAN", "starting_structure": "a guess, made by putting other elements into another crystal's structure, with its cell estimated from like compounds, by learned potentials and a fit to DFT's volumes"}, "ground_state": {"method": "r²SCAN", "program": "our DFT code", "energy_above_hull_meV_per_atom": 0, "magnetic_order": "none"}, "run_times": {"this_property": ["Our DFT code, r²SCAN single point with density of states, 2 runs (40 atoms, 3×3×3 k-mesh, 7×7×7 k-mesh for the density of states): 2.8 to 3.0 min each on 16 vCPUs (Intel Xeon).", "Of these, the runs added for the analysis of the shells (methods run: r²SCAN) used 47 vCPU-minutes.", "Of these, the runs added for the analysis of the band edges (methods run: r²SCAN) used 45 vCPU-minutes.", "A calculation may also rest on runs that weren't added for it."]}}